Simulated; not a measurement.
{"formula": "Ba4AlNbO8", "space_group": "P2_1/c", "property": "elastic stiffness", "method": {"name": "r²SCAN, from the stresses under strains of about 1% with the atoms relaxed, at 0 K", "program": "dft", "known_error": "In our tests of r²SCAN on semiconductors and insulators without moments, the bulk modulus was typically 6% from the measured one (167 crystals), and the shear modulus 4%, mostly too high (57)."}, "notes": ["The constants are the independent ones, in Voigt's notation, with x along a and y in the plane of a and b.", "The first three moduli are a polycrystal's, as Hill's means of Reuss's and Voigt's bounds, and they give the sound speeds and the Debye temperature. The hydrostatic bulk modulus is a single crystal's, in the limit of zero pressure. The minimum conductivity is Cahill's estimate of what vibrations alone would carry in the same solid fully disordered, at high temperature, and isn't the crystal's.", "An elastically stable crystal can still have unstable vibrations.", "The remaining notes are on the crystal's structure and ground state.", "In a wide-gap oxide of Ti, V, Nb, Ta, Mo or W, the gap in r²SCAN is typically 0 to 15% below the measured edge of absorption, by our tests."], "values": {"bulk_modulus_GPa": 81.6, "shear_modulus_GPa": 37.4, "young_modulus_GPa": 97.4, "poisson_ratio": 0.3, "elastically_stable": true, "elastic_constants_GPa": {"C11": 144, "C12": 57.4, "C13": 49.1, "C22": 130, "C23": 66.4, "C33": 121, "C44": 37.8, "C55": 42.1, "C66": 39.5, "C15": 1.8, "C25": -2.4, "C35": 17.3, "C46": 2.4}, "density_g_per_cm3": 5.72, "hydrostatic_bulk_modulus_GPa": 80.9, "bulk_modulus_bounds_GPa": [80.9, 82.3], "shear_modulus_bounds_GPa": [36.2, 38.7], "universal_anisotropy_index": 0.36, "bulk_over_shear_modulus": 2.18, "young_moduli_along_x_y_z_GPa": [114, 83.2, 75.9], "linear_compressibilities_along_x_y_z_per_TPa": [3.9, 3.28, 5.19], "longitudinal_sound_speed_km_per_s": 4.8, "transverse_sound_speed_km_per_s": 2.56, "mean_sound_speed_km_per_s": 2.86, "debye_temperature_K": 334, "minimum_lattice_thermal_conductivity_W_per_m_K": 0.85}, "structure": {"cell": {"a": 7.49, "b": 6.034, "c": 20.695, "beta": 98.15}, "sites": [["Ba", "4e", 0.0146, 0.2458, 0.3636], ["Ba", "4e", 0.2074, 0.2244, 0.0462], ["Ba", "4e", 0.3541, 0.7256, 0.2883], ["Ba", "4e", 0.4665, 0.7405, 0.0946], ["Al", "4e", 0.2296, 0.7201, 0.9392], ["Nb", "4e", 0.1556, 0.2404, 0.2111], ["O", "4e", 0.0021, 0.5068, 0.2491], ["O", "4e", 0.0523, 0.7381, 0.3707], ["O", "4e", 0.1536, 0.6952, 0.5128], ["O", "4e", 0.2633, 0.0679, 0.4449], ["O", "4e", 0.2772, 0.0287, 0.6687], ["O", "4e", 0.2833, 0.0105, 0.175], ["O", "4e", 0.3136, 0.2412, 0.7917], ["O", "4e", 0.4241, 0.6487, 0.4196]], "relaxed_in": "r²SCAN", "starting_structure": "a guess, made by putting other elements into another crystal's structure, and relaxing or resizing it with learned potentials"}, "ground_state": {"method": "r²SCAN", "program": "dft", "energy_above_hull_meV_per_atom": 0, "magnetic_order": "none"}, "run_times": {"this_property": ["r²SCAN relaxation in a fixed cell for the elastic constants, 9 runs (56 atoms, 24 k-points): from 11 s (1 step) to 3.1 min (8 steps) on 16 vCPUs, summing to 16 min."]}}